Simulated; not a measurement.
{"formula": "Fr2O", "space_group": "R-3m", "property": "band gap", "method": {"name": "HSE06, without phonons or spin–orbit coupling, but for the values that name the coupling", "program": "dft", "known_error": "In our tests on 150 semiconductors to which it gave 1 to 4 eV, HSE06 missed the measured gap by 0.3 eV on average, and was up to about 1 eV too narrow in ionic ones."}, "notes": ["The change that spin–orbit coupling makes to the gap is from HSE06 made self-consistent with it.", "In our tests on 16 gaps under 4 eV, HSE06 with the coupling was 0.2 eV narrower than measured on average, and it can be 1 eV narrower in an ionic crystal.", "Coordinates of k are in the reciprocal axes of the conventional cell.", "The remaining notes are on the crystal's structure and ground state.", "Nearly all the compounds of Fr from which the hull is built are copies of like elements' compounds, so a missing competing phase is likelier than usual."], "values": {"band_gap_eV": 1.67, "gap_type": "indirect", "valence_top_at": "zone-boundary point k = (0.5, 0, 0.5)", "conduction_bottom_at": "Γ", "least_direct_gap_eV": 2.3, "least_direct_gap_at": "Γ", "band_gap_with_spin_orbit_eV": 1.59, "least_direct_gap_with_spin_orbit_eV": 2.23}, "structure": {"cell": {"a": 4.163, "c": 20.731}, "sites": [["Fr", "6c", 0, 0, 0.2561], ["O", "3a", 0, 0, 0]], "relaxed_in": "r²SCAN+rVV10", "starting_structure": "a guess, made by putting other elements into another crystal's structure, with its cell estimated from like compounds, by learned potentials and a fit to DFT's volumes"}, "ground_state": {"method": "r²SCAN+rVV10", "program": "dft", "energy_above_hull_meV_per_atom": 0, "band_gap_eV": 1.05, "band_gap_with_spin_orbit_eV": 1.0, "magnetic_order": "none"}, "run_times": {"this_property": ["HSE06 single point with band energies (3 atoms, 196 k-points, bands at 2 k-points): 17 s on 16 vCPUs (AMD EPYC).", "HSE06 single point (3 atoms, 32 k-points): 5 s on 16 vCPUs (AMD EPYC).", "HSE06+SOC single point (3 atoms, 32 k-points): 83 s on 16 vCPUs (AMD EPYC).", "Together these used 28 vCPU-minutes."]}}